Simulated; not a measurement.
{"material": "Fm-3m Co₂FeSi(110) on Fd-3m CoAl₂O₄(110)", "family": "metals on semiconductors and insulators", "design": {"substrate": "CoAl2O4", "film": "Co2FeSi", "fit": 1}, "method": "One abrupt interface between two stoichiometric slabs in vacuum, at 0 K, with the film strained to the substrate. Indices are on the axes of each space group's standard setting. Each crystal was relaxed beforehand in r²SCAN+rVV10 in VASP. The learned potential PET-MAD ranked its faces and endings, and with D3 chose the arrangement, and but for magnetic metals and some other magnets set the film's thinning and inner displacements and each slab's far face, which DFT holds as they are. r²SCAN+rVV10 in our DFT code (PAW, 480 eV, dipole correction) relaxed up to 6 Å on each side of the interface, and the same atoms of each slab alone, for up to three pairs of endings. The values are those of the pair with the highest work of separation less the cost of its two cuts, which is the potential's less what the bare slabs gain in DFT. Band edges are those of the unstrained bulk crystals in HSE06, plus any spin–orbit shift from r²SCAN in VASP, lined up by the atoms' potentials in each slab's middle, and followed to the interface along any field there.", "check_against_measurements": {"summary": "The barriers were compared with published measurements on 249 pairs, whatever face was measured and with a pair's two barriers related by its measured gap, and were 0.45 eV off for electrons and 0.53 for holes (root mean square), with the largest misses on wide gaps. Their differences between two substrates under one metal beat predicting none, though for electrons only narrowly without the gaps of over 5 eV, but those between two metals on one substrate didn't: they were 0.44 eV off against 0.38, though 70% of those measured at 0.2 eV or more had the right sign. The works were compared with those of 62 pairs, mostly from liquid drops on ceramics or glass and then raised by 28% (the median by which the solid metals' calculated surface energies exceed their liquids' measured surface tensions), and were 0.76 J/m² too high on average, most of all on nitrides, SiC and diamond, and their differences were worse than predicting none (1.04 against 0.54 J/m²). The dipole is unchecked. Where two metals' barriers were calculated to differ by 0.65 eV or more, the measured difference was typically a third of that, so a ranking of metals is the calculation's, and may not hold in real contacts. The 25 electron barriers that were calculated at 0.6 eV or less, with 1.5 eV or more for holes, were 0.5 eV too low on average. About a fifth of the library was added after this comparison: most of its magnets, ordered alloys and semimetals, every crystal of over 24 atoms, and those with Pr, Nd or a noble gas. Eleven electron barriers with those metals, seven of them Cr's, were then 0.77 eV off, or 0.43 without Cr on BN, which was 2.2 eV too low. Three more were stopped unfinished.", "properties": {"electron barrier": {"bar": "missed, with an error in a change of substrate of 0.63 eV, against a bar of 0.40 and 1.31 for predicting no change", "least_change_taken_as_resolved": "0.65 eV"}, "hole barrier": {"bar": "missed, with an error in a change of substrate of 0.80 eV, against a bar of 0.40 and 1.71 for predicting no change", "least_change_taken_as_resolved": "0.8 eV"}}, "failed": {"a barrier's change between two metals on one substrate": "an error of 0.44 eV, against a bar of 0.40 and 0.38 for predicting no change", "work of separation": "an error in a change of 1.04 J/m², against a bar of 0.45 and 0.54 for predicting no change"}}, "known_limit": "Against measurements of liquid metals on crystals with a gap, this method's works of separation did worse than predicting no change. They are those of ideal, clean faces, and can be many times the measured ones, above all on diamond, SiC and nitrides. Our DFT code often warns that a k-mesh, which is shifted off Γ, lacks the crystal's symmetry. For 107 bulk crystals with that warning, the HSE06 gaps were within 0.1 eV of VASP's. Its effect on the slabs is untested.", "warnings": ["r²SCAN often makes a magnetic metal's moments too large, as it may Co₂FeSi's.", "HSE06 can miss a magnet's gap by over 1 eV. It makes those of iron(III)'s and chromium(III)'s oxides too wide, and those of manganese(II)'s compounds too narrow.", "Only one relative direction of the two magnets' spins was tried.", "Nothing tests how far the two crystals would react in time, or whether this interface could be grown. Other faces, endings or oxygen contents can give very different values."], "caution": "Some of these results are doubtful; see the notes after them.", "substrate": {"formula": "CoAl2O4", "space_group": "Fd-3m", "lattice_lengths_A": [8.068, 8.068, 8.068], "face": "(110)", "cells_in_the_ending": 1, "outer_planes_before_relaxing": "AlO, O at 0.3 Å, Co₂Al₂O₄ at 1.6 Å, Al₂O₂ at 2.9 Å (the cut goes through a plane of Al₂O₂, and leaves it partly filled, with AlO)", "on_the_relaxed_bare_face": "each element's outermost atom lies at a depth of 0.0 Å for O, 0.5 Å for Al and 1.4 Å for Co", "space_group_note": "The group is that without the spins. The cell was relaxed in a magnetic order of lower symmetry.", "hse06_gap_eV": 5.09, "r2scan_rvv10_gap_without_spin_orbit_coupling_eV": 2.26, "spin_orbit_coupling_included": false, "bare_ionisation_energy_eV": 7.23, "bare_electron_affinity_eV": 2.14}, "film": {"formula": "Co2FeSi", "space_group": "Fm-3m", "lattice_lengths_A": [5.587, 5.587, 5.587], "face": "(110)", "cells_in_the_ending": 1, "outer_planes_before_relaxing": "Co₂FeSi, Co₂FeSi at 2.0 Å", "on_the_relaxed_bare_face": "each element's outermost atom lies at a depth of 0.0 Å for Fe, 0.0 Å for Si and 0.1 Å for Co", "note": "The lattice lengths are the unstrained crystal's, and the bare levels the strained film's.", "bare_work_function_eV": 4.85}, "fit": "2 cells of Co₂FeSi(110) on 1 of CoAl₂O₄(110), with [001] along [1-10], in 46.0 Å² and 146 atoms; the film is strained by +2.1% and +2.1% in the plane and −2.3% along its normal", "values": {"electron_barrier_eV": 2.8, "hole_barrier_eV": 2.28, "work_of_separation_J_per_m2": 1.58, "shortest_distance_across_A": 1.86, "interface_dipole_eV": -0.09}, "standard_errors": {}, "definitions": {"electron_barrier_eV": "The substrate's conduction edge less the Fermi level.", "hole_barrier_eV": "The Fermi level less the substrate's valence edge.", "work_of_separation_J_per_m2": "The energy to part the interface into two relaxed slabs, with the film still strained.", "shortest_distance_across_A": "The shortest distance between an atom of the substrate and one of the film.", "interface_dipole_eV": "How far joining raises the film's levels against the substrate's, from where a common vacuum level puts them."}, "search": ["the learned potential PET-MAD, with D3's dispersion, relaxed 32 placings, and has a work of separation of 1.79 J/m² for this one", "CoAl₂O₄ ends, before relaxing and in one cell of its face, in AlO, O at 0.3 Å, Co₂Al₂O₄ at 1.6 Å, Al₂O₂ at 2.9 Å (the cut goes through a plane of Al₂O₂, and leaves it partly filled, with AlO)", "Co₂FeSi ends, before relaxing and in one cell of its face, in Co₂FeSi, Co₂FeSi at 2.0 Å", "the potential has no spin, and was given Zn in place of Co, Ni in place of Co and Cr in place of Fe", "in the search, magnetic Co₂FeSi kept its bulk's structure throughout"], "other_endings": [], "bonding": "shortest distance across 1.86 Å (Fe–O, the film's atom first); contacts within 1.17 times their covalent radii and 0.7 Å of both atoms' shortest: Fe–O 4.3 per nm² at 1.86–1.97 Å, Co–Al 4.3 per nm² at 2.59 Å", "magnetism": ["bulk CoAl₂O₄ is antiferromagnetic, with 2.6 µB on Co, which came lowest from 2 collinear starts in VASP's r²SCAN before it was relaxed, by 16 meV for each magnetic atom; longer and non-collinear orders weren't tried, and the real crystal's may differ", "in our DFT code's spheres, which differ from VASP's, its magnetic atoms nearest the interface have 2.4 µB on Co, against 2.4 µB on Co at the bare face; inside the slab they have 2.4 µB on Co", "CoAl₂O₄'s cells are counted as magnetic ones, and its slab's moments needn't cancel", "bulk Co₂FeSi is ferromagnetic, with 1.5 µB on Co and 3.1 µB on Fe and 6.0 µB for each formula unit, which came lowest from 10 collinear starts in VASP's r²SCAN before it was relaxed, by 186 meV for each magnetic atom; longer and non-collinear orders weren't tried, and the real crystal's may differ", "in our DFT code's spheres, which differ from VASP's, its magnetic atoms nearest the interface have 1.4 to 1.6 µB on Co and 2.9 to 3.0 µB on Fe, against 1.5 µB on Co and 3.2 µB on Fe at the bare face; inside the slab they have 1.5 µB on Co and 3.1 µB on Fe", "with spins started as in the bulk, the joined cell has 70.1 µB, and its parts 70.1"], "moments_of_the_structures_atoms_bohr_magnetons": [0.05, 0.0, -0.01, 2.42, -2.33, 0.0, 0.0, -0.06, 0.06, 0.06, -0.06, -0.05, 0.04, 0.0, -0.0, 0.04, -0.06, 2.42, -2.4, -0.0, -0.0, -0.06, 0.06, 0.06, -0.06, -0.06, 0.06, 0.0, -0.0, 0.06, -0.06, 2.42, -2.42, 0.0, 0.0, -0.06, 0.06, 0.06, -0.06, -0.06, 0.06, -0.0, -0.0, 0.06, -0.06, 2.42, -2.42, 0.0, 0.0, -0.06, 0.06, 0.06, -0.06, -0.06, 0.06, 0.0, -0.0, 0.06, -0.06, 2.42, -2.42, -0.0, -0.0, -0.06, 0.06, 0.06, -0.06, -0.06, 0.06, -0.0, 0.0, 0.06, -0.06, 2.43, -2.41, -0.0, -0.0, -0.06, 0.06, 0.06, -0.06, -0.05, 0.05, -0.0, 0.0, 0.05, -0.05, 2.4, -2.41, 0.0, 0.0, -0.05, 0.08, 0.08, -0.05, 0.04, -0.0, 0.14, 1.6, 1.6, 3.13, -0.05, 1.48, 1.48, 3.03, -0.02, 1.46, 1.46, 3.07, -0.02, 1.48, 1.48, 3.05, -0.02, 1.42, 1.42, 3.05, -0.02, 1.61, 1.61, 2.98, -0.04, 1.6, 1.6, 3.12, -0.05, 1.48, 1.48, 3.03, -0.02, 1.46, 1.46, 3.07, -0.02, 1.48, 1.48, 3.06, -0.01, 1.45, 1.45, 3.01, -0.02, 1.35, 1.35, 2.91, -0.03], "structure": {"cell_A": [[5.705, 0.0, 0.0], [0.0, 8.068, 0.0], [0.0, 0.0, 44.8]], "symbols": "O Al O Co Co Al Al O O O O O O Al Al O O Co Co Al Al O O O O O O Al Al O O Co Co Al Al O O O O O O Al Al O O Co Co Al Al O O O O O O Al Al O O Co Co Al Al O O O O O O Al Al O O Co Co Al Al O O O O O O Al Al O O Co Co Al Al O O O O O Al O Co Co Fe Si Co Co Fe Si Co Co Fe Si Co Co Fe Si Co Co Fe Si Co Co Fe Si Co Co Fe Si Co Co Fe Si Co Co Fe Si Co Co Fe Si Co Co Fe Si Co Co Fe Si", "substrate_atoms": 98, "positions_from_the_learned_potential_A": [[2.86, 3.46, 6.61], [2.85, 5.05, 7.13], [2.85, 6.87, 7.09], [2.85, 2.07, 7.91], [5.7, 4.15, 8.49], [1.57, 7.18, 8.43], [4.14, 7.18, 8.43], [4.18, 5.24, 8.36], [4.33, 0.87, 8.36], [1.37, 0.87, 8.36], [1.53, 5.24, 8.36], [2.85, 6.91, 9.71], [0.0, 7.14, 9.42], [0.0, 1.06, 9.56], [2.85, 5.02, 9.83], [2.85, 3.17, 9.86], [5.7, 2.91, 9.86], [0.0, 6.1, 11.13], [2.85, 0.09, 11.21], [4.26, 2.99, 11.14], [1.44, 2.99, 11.14], [1.24, 1.12, 11.14], [1.56, 4.93, 11.17], [4.14, 4.93, 11.17], [4.46, 1.12, 11.14], [0.0, 2.91, 12.4], [2.85, 3.14, 12.4], [2.85, 5.04, 12.57], [0.0, 1.01, 12.57], [0.0, 7.18, 12.73], [2.85, 6.94, 12.73], [2.85, 2.02, 13.99], [0.0, 4.03, 13.99], [1.43, 7.06, 13.99], [4.28, 7.06, 13.99], [4.12, 5.16, 13.99], [4.44, 0.89, 13.99], [1.26, 0.89, 13.99], [1.59, 5.16, 13.99], [2.85, 6.94, 15.26], [0.0, 7.18, 15.26], [0.0, 1.01, 15.42], [2.85, 5.04, 15.42], [2.85, 3.14, 15.58], [0.0, 2.91, 15.58], [0.0, 6.05, 16.85], [2.85, 8.07, 16.85], [4.28, 3.03, 16.85], [1.43, 3.03, 16.85], [1.26, 1.12, 16.85], [1.59, 4.93, 16.85], [4.12, 4.93, 16.85], [4.44, 1.12, 16.85], [0.0, 2.91, 18.11], [2.85, 3.14, 18.11], [2.85, 5.04, 18.27], [0.0, 1.01, 18.27], [0.0, 7.18, 18.44], [2.85, 6.94, 18.44], [2.85, 2.02, 19.7], [0.0, 4.03, 19.7], [1.43, 7.06, 19.7], [4.28, 7.06, 19.7], [4.12, 5.16, 19.7], [4.44, 0.89, 19.7], [1.26, 0.89, 19.7], [1.59, 5.16, 19.7], [2.85, 6.94, 20.96], [0.0, 7.18, 20.96], [0.0, 1.01, 21.13], [2.85, 5.04, 21.13], [2.85, 3.14, 21.29], [0.0, 2.91, 21.29], [0.0, 6.05, 22.53], [2.85, 0.08, 22.46], [4.28, 3.02, 22.55], [1.42, 3.02, 22.55], [1.25, 1.14, 22.56], [1.57, 4.92, 22.53], [4.13, 4.92, 22.53], [4.46, 1.13, 22.56], [0.0, 2.95, 23.9], [2.85, 3.15, 23.81], [2.85, 5.01, 23.88], [0.0, 1.07, 24.08], [0.0, 7.11, 24.21], [2.85, 6.9, 23.98], [2.86, 1.91, 25.38], [0.0, 4.02, 25.55], [1.52, 7.14, 25.22], [4.19, 7.14, 25.22], [4.16, 5.21, 25.33], [4.39, 0.82, 25.31], [1.32, 0.82, 25.31], [1.55, 5.21, 25.34], [2.85, 7.0, 26.53], [2.85, 5.06, 26.6], [2.85, 3.24, 26.75], [1.42, 7.09, 38.19], [4.28, 7.09, 38.19], [5.7, 1.03, 38.19], [2.85, 1.03, 38.19], [4.28, 1.03, 36.26], [1.42, 1.03, 36.26], [2.85, 7.09, 36.26], [5.7, 7.09, 36.26], [1.42, 7.09, 34.33], [4.28, 7.09, 34.33], [5.7, 1.03, 34.33], [2.85, 1.03, 34.33], [4.28, 1.03, 32.4], [1.42, 1.03, 32.4], [2.85, 7.09, 32.4], [5.7, 7.09, 32.4], [1.42, 7.09, 30.47], [4.28, 7.09, 30.47], [5.7, 1.03, 30.47], [2.85, 1.03, 30.47], [4.28, 1.03, 28.54], [1.42, 1.03, 28.54], [2.85, 7.09, 28.54], [5.7, 7.09, 28.54], [1.42, 3.05, 38.19], [4.28, 3.05, 38.19], [5.7, 5.07, 38.19], [2.85, 5.07, 38.19], [4.28, 5.07, 36.26], [1.42, 5.07, 36.26], [2.85, 3.05, 36.26], [5.7, 3.05, 36.26], [1.42, 3.05, 34.33], [4.28, 3.05, 34.33], [5.7, 5.07, 34.33], [2.85, 5.07, 34.33], [4.28, 5.07, 32.4], [1.42, 5.07, 32.4], [2.85, 3.05, 32.4], [5.7, 3.05, 32.4], [1.42, 3.05, 30.47], [4.28, 3.05, 30.47], [5.7, 5.07, 30.47], [2.85, 5.07, 30.47], [4.28, 5.07, 28.54], [1.42, 5.07, 28.54], [2.85, 3.05, 28.54], [5.7, 3.05, 28.54]], "relaxed_positions_A": [[2.86, 3.46, 6.61], [2.85, 5.05, 7.13], [2.85, 6.87, 7.09], [2.85, 2.07, 7.91], [5.7, 4.15, 8.49], [1.57, 7.18, 8.43], [4.14, 7.18, 8.43], [4.18, 5.24, 8.36], [4.33, 0.87, 8.36], [1.37, 0.87, 8.36], [1.53, 5.24, 8.36], [2.85, 6.91, 9.71], [0.0, 7.14, 9.42], [0.0, 1.06, 9.56], [2.85, 5.02, 9.83], [2.85, 3.17, 9.86], [5.7, 2.91, 9.86], [0.0, 6.1, 11.13], [2.85, 0.09, 11.21], [4.26, 2.99, 11.14], [1.44, 2.99, 11.14], [1.24, 1.12, 11.14], [1.56, 4.93, 11.17], [4.14, 4.93, 11.17], [4.46, 1.12, 11.14], [0.0, 2.91, 12.4], [2.85, 3.14, 12.4], [2.85, 5.04, 12.57], [0.0, 1.01, 12.57], [0.0, 7.18, 12.73], [2.85, 6.94, 12.73], [2.85, 2.02, 13.99], [0.0, 4.03, 13.99], [1.43, 7.06, 13.99], [4.28, 7.06, 13.99], [4.12, 5.16, 13.99], [4.44, 0.89, 13.99], [1.26, 0.89, 13.99], [1.59, 5.16, 13.99], [2.85, 6.94, 15.26], [0.0, 7.18, 15.26], [0.0, 1.01, 15.42], [2.85, 5.04, 15.42], [2.85, 3.14, 15.58], [0.0, 2.91, 15.58], [0.0, 6.05, 16.85], [2.85, 8.07, 16.85], [4.28, 3.03, 16.85], [1.43, 3.03, 16.85], [1.26, 1.12, 16.85], [1.59, 4.93, 16.85], [4.12, 4.93, 16.85], [4.44, 1.12, 16.85], [0.0, 2.91, 18.11], [2.85, 3.14, 18.11], [2.85, 5.04, 18.27], [0.0, 1.01, 18.27], [0.0, 7.18, 18.44], [2.85, 6.94, 18.44], [2.85, 2.02, 19.7], [0.0, 4.03, 19.7], [1.43, 7.06, 19.7], [4.28, 7.06, 19.7], [4.12, 5.16, 19.7], [4.44, 0.89, 19.7], [1.26, 0.89, 19.7], [1.59, 5.16, 19.7], [2.85, 6.94, 20.96], [0.0, 7.18, 20.96], [0.0, 1.01, 21.13], [2.85, 5.04, 21.13], [2.85, 3.14, 21.29], [0.0, 2.91, 21.29], [-0.0, 6.05, 22.55], [2.85, 0.09, 22.47], [4.29, 3.02, 22.57], [1.42, 3.02, 22.57], [1.24, 1.14, 22.56], [1.58, 4.92, 22.52], [4.13, 4.92, 22.52], [4.46, 1.14, 22.56], [-0.0, 2.96, 23.9], [2.85, 3.14, 23.81], [2.85, 5.01, 23.91], [-0.0, 1.08, 24.09], [-0.0, 7.14, 24.2], [2.85, 6.9, 23.97], [2.85, 1.93, 25.42], [-0.0, 4.03, 25.62], [1.52, 7.13, 25.21], [4.18, 7.13, 25.21], [4.16, 5.23, 25.33], [4.38, 0.82, 25.32], [1.32, 0.82, 25.32], [1.54, 5.23, 25.33], [2.85, 6.99, 26.52], [2.85, 5.07, 26.63], [2.86, 3.3, 26.7], [1.43, 7.05, 38.3], [4.28, 7.05, 38.3], [5.7, 1.0, 38.3], [2.85, 1.0, 38.3], [4.28, 1.0, 36.37], [1.43, 1.0, 36.37], [2.85, 7.05, 36.37], [5.7, 7.05, 36.37], [1.43, 7.05, 34.44], [4.28, 7.05, 34.44], [5.7, 1.0, 34.44], [2.85, 1.0, 34.44], [4.26, 1.0, 32.5], [1.44, 1.0, 32.5], [2.85, 7.06, 32.49], [5.7, 7.06, 32.49], [1.45, 7.06, 30.56], [4.26, 7.06, 30.56], [5.7, 1.0, 30.55], [2.85, 1.0, 30.49], [4.32, 1.0, 28.64], [1.38, 1.0, 28.64], [2.85, 7.05, 28.49], [5.7, 7.04, 28.65], [1.43, 3.02, 38.3], [4.28, 3.02, 38.3], [5.7, 5.04, 38.3], [2.85, 5.04, 38.3], [4.28, 5.04, 36.37], [1.43, 5.04, 36.37], [2.85, 3.02, 36.37], [5.7, 3.02, 36.37], [1.43, 3.02, 34.44], [4.28, 3.02, 34.44], [5.7, 5.04, 34.44], [2.85, 5.04, 34.44], [4.25, 5.04, 32.51], [1.45, 5.04, 32.51], [2.85, 3.02, 32.48], [5.7, 3.01, 32.49], [1.43, 3.01, 30.55], [4.28, 3.01, 30.55], [5.7, 5.04, 30.62], [2.85, 5.03, 30.52], [4.37, 5.05, 28.73], [1.34, 5.05, 28.73], [2.85, 3.0, 28.53], [5.7, 3.03, 28.58]], "largest_force_eV_per_A": 0.065}, "notes_on_the_results": {"warnings": ["The slab of CoAl₂O₄ carries a field, by which its levels are put 0.17 eV higher at the interface than in its middle. The values are less sure for that.", "Alone, the slab of CoAl₂O₄ has states deep in its gap, as a face that isn't fully reconstructed does. Its bare levels, the dipole and the work may therefore be far from a real surface's, and so may the line-up where the crystals hardly bond."]}, "run_times": ["structure search with the learned potential PET-MAD and D3 (146 atoms): 461 s on 16 vCPUs (AMD EPYC).", "r²SCAN+rVV10 potentials and edges of a bulk crystal in our DFT code (14 atoms): 10 s on 16 vCPUs (AMD EPYC).", "HSE06 band edges of a bulk crystal in our DFT code (14 atoms): 35 s on 16 vCPUs (AMD EPYC).", "r²SCAN+rVV10 relaxation of a slab in our DFT code, 3 runs (48 to 146 atoms): 301 to 3,226 s each on 16 vCPUs (AMD EPYC).", "r²SCAN+rVV10 single point of a slab in our DFT code (146 atoms): 1,022 s on 60 vCPUs (Intel Xeon).", "r²SCAN+rVV10 single point of a slab in our DFT code, 2 runs (48 to 98 atoms): 152 to 572 s each on 16 vCPUs (AMD EPYC, Intel Xeon)."]}